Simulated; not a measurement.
{"series": "Diffusion of Ag in place of Co, with one Co vacancy, along grain boundaries of CoAl (CsCl type)", "what_changes": "the boundary", "about": "These values are gathered from the members' own records, and the series may have further members that aren't given here. A pair of members is compared in the methods that have both. The methods disagree on it if two put it in opposite orders, each by more than any stated margin, and it's otherwise too close to tell if one is within that margin. Signs are counted likewise. A percentage is null where the mean size is within the margin. Agreement between methods doesn't show that they're right.", "quantities": [{"quantity": "migration barrier in the easiest direction, in eV", "methods_and_checks": ["Each migration barrier counts from the lowest state in its own cell, so a boundary that binds the mover can have a higher one than the crystal and still carry more. A migration barrier leaves out the cost of forming the defect. Antisites weren't sought beside a guest, while one of the host's own defects stands for any small group that was found with that atom less or more. Too few measurements could be compared to pass or fail our migration barriers in conducting compounds. The mean error of r²SCAN was 1.56 eV for 3 loosely measured activation energies of guests in films of TiN (205% of their size, with all of ours too high). Such measurements disagree widely, and a film may have open gaps between its grains."], "members": [{"member": "Σ3 (112)[1-10] symmetric tilt boundary"}, {"member": "Σ5 (310)[001] symmetric tilt boundary"}]}, {"quantity": "segregation energy of the lowest state, in eV (negative where it's bound)", "methods_and_checks": ["Each migration barrier counts from the lowest state in its own cell, so a boundary that binds the mover can have a higher one than the crystal and still carry more. A migration barrier leaves out the cost of forming the defect. Antisites weren't sought beside a guest, while one of the host's own defects stands for any small group that was found with that atom less or more. Too few measurements could be compared to pass or fail our migration barriers in conducting compounds. The mean error of r²SCAN was 1.56 eV for 3 loosely measured activation energies of guests in films of TiN (205% of their size, with all of ours too high). Such measurements disagree widely, and a film may have open gaps between its grains. "], "members": [{"member": "Σ3 (112)[1-10] symmetric tilt boundary"}, {"member": "Σ5 (310)[001] symmetric tilt boundary"}]}, {"quantity": "migration barrier in the easiest direction less the perfect crystal's, in eV", "methods_and_checks": ["Each migration barrier counts from the lowest state in its own cell, so a boundary that binds the mover can have a higher one than the crystal and still carry more. A migration barrier leaves out the cost of forming the defect. Antisites weren't sought beside a guest, while one of the host's own defects stands for any small group that was found with that atom less or more. Too few measurements could be compared to pass or fail our migration barriers in conducting compounds. The mean error of r²SCAN was 1.56 eV for 3 loosely measured activation energies of guests in films of TiN (205% of their size, with all of ours too high). Such measurements disagree widely, and a film may have open gaps between its grains."], "members": [{"member": "Σ3 (112)[1-10] symmetric tilt boundary"}, {"member": "Σ5 (310)[001] symmetric tilt boundary"}]}, {"quantity": "activation energy of that mover's dilute flux in the easiest direction less the perfect crystal's, in eV (with the segregation energy counted)", "methods_and_checks": ["Each migration barrier counts from the lowest state in its own cell, so a boundary that binds the mover can have a higher one than the crystal and still carry more. A migration barrier leaves out the cost of forming the defect. Antisites weren't sought beside a guest, while one of the host's own defects stands for any small group that was found with that atom less or more. Too few measurements could be compared to pass or fail our migration barriers in conducting compounds. The mean error of r²SCAN was 1.56 eV for 3 loosely measured activation energies of guests in films of TiN (205% of their size, with all of ours too high). Such measurements disagree widely, and a film may have open gaps between its grains. "], "members": [{"member": "Σ3 (112)[1-10] symmetric tilt boundary"}, {"member": "Σ5 (310)[001] symmetric tilt boundary"}]}]}